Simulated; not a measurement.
{"reaction": "Cu(dmap)2 + Si2H6 → CuH(dmap) + CH3N(CH3)CH2CH(CH3)OSiH2SiH3", "what": "Exchange of ligands in the gas: dmap on Cu changes places with H on the Si of Si2H6.", "abbreviations": {"dmap": "1-dimethylamino-2-propoxide, C5H12NO"}, "about": "One reaction of two uncharged molecules in the gas. The first is a precursor for atomic layer or chemical vapour deposition, a fragment of one or the product of its earlier exchanges, and the other a co-reactant, etchant, by-product or radical that it may meet. Such reactions run where doses overlap, and are only analogues of those on a surface. The reaction was listed by rule, so the same pair may react faster in another way, and its molecules may never have been made. Each is taken as a monomer, though some, such as BH3 and many of Al's, dimerise. Formulas show which atoms are joined, and no multiple bonds.", "method": {"program": "PySCF 2.15.1, in Gaussian basis sets with density fitting. Elements beyond Kr have scalar-relativistic core potentials, and lighter ones no relativity.", "search": "The learned potential OrbMol-v2 searched each molecule's shapes, conformers and spins. It sought the path from random guesses with the bonds half made, and by drawing the free molecules together, and followed each saddle down on both sides. Isomers of one complex are taken to interconvert freely.", "structures": "The lowest few forms of each molecule and the lowest path's saddles were relaxed in ωB97X-D3(BJ), in def2-TZVP with def2-SVP on C and H. So were that path's intermediates, and the reactants' complex and the deepest one where the potential binds them by over 34 kJ/mol, in one whole spin. That functional also gave the harmonic vibrations (by finite differences), the dipoles, the Mayer bond orders and the Hirshfeld charges, whose free atoms are spherical, spin-restricted Hartree–Fock ones.", "energies": "Single points on those structures in def2-TZVPD, with no counterpoise correction. ωB97M-V is the main method, and each molecule has the spin that is lowest in it. Open shells are unrestricted, and so is a singlet saddle, pair's complex or molecule with a partly filled d shell, where ωB97X-D3(BJ) finds that lower. Those states were tested for stability only in that functional, from which the others start. The d⁰ molecules of Cr, Ru and Os were tested too, unless a doubt says otherwise, but are taken as open shells only where all four functionals prefer that by 8 kJ/mol or more, since exact exchange favours it. Other singlet molecules are restricted and untested. r²SCAN has no exact exchange, and usually puts barriers too low. Spin–orbit coupling is left out, but for the levels of free O, OH and halogen atoms, which are from separate first-order PBE0 runs in our DFT code.", "thermal_terms": "Ideal gases at 1 bar, of rigid rotors with unscaled harmonic vibrations, each in one conformer. The entropy of modes under about 100 cm⁻¹ is damped by Grimme's formula. All the methods share these terms.", "rates": "Transition-state theory from the free reactants over each saddle, with Eckart's tunnelling. That is in series with their meeting, as hard spheres 5 Å across, and with the products' parting, by detailed balance with such a meeting (or for a single product, with its falling apart at kT/h). They're forward rates, in the limit of high pressure, with any complex in a steady state. An error of 10 kJ/mol changes one eightfold at 300 °C. The shared entropies' error can be tenfold too, and isn't in the spread."}, "known_errors": ["Against measurements on small molecules, ωB97M-V missed three of our five marks. Its reaction enthalpies are off by 7 kJ/mol on average (8%) in 27 cases with no transition metal, which passed, and by 20 (24%) in 14 with one, which missed. Its 16 rates of abstraction are off threefold on average, which passed. Its 12 other rates are off twentyfold, and their changes between like cases by 106%, which missed. The worst are its only two of transition metals: Ti(NMe2)4 with NH3 is ten million times too slow, for no known reason, and Fe(CO)4 with H2, which changes spin, 20,000 times too fast. Its 20 activation energies are off by 7 kJ/mol (42%), which missed. In that order CCSD(T), which lacks that Ti case, is off by 6%, 16%, elevenfold, eightfold and 21%. Four more cases have no calculated rate. Nearly all the rates are of silanes and germanes, and none is of Mo, W, Ru, Rh or Ir, nor of an exchange between centres, a silylation, an addition to an oxo or a transfer of O.", "In 47 random cases with a rate, most of them small, a separate search from other random starts gave one over ten times higher in 1 (2%), by 300,000 times, and over ten times lower in 2.", "DFT refines only the potential's lowest saddle for a stage, unless that fails. "], "molecules": {"Cu(dmap)2": {"spin": "doublet", "reacting_bonds": ["Cu–O 1.88 Å, order 0.75; summed over that group's 2 donor atoms, 1.17"], "charges_e": ["Cu +0.57"], "dipole_D": 0.18, "symmetry_number": 2}, "Si2H6": {"spin": "singlet", "reacting_bonds": ["Si–H 1.49 Å, order 0.95"], "charges_e": ["Si +0.20"], "dipole_D": 0.0, "symmetry_number": 6}, "CuH(dmap)": {"spin": "doublet", "reacting_bonds": ["Cu–H 1.52 Å, order 0.94"], "charges_e": ["Cu +0.47"], "dipole_D": 4.64, "symmetry_number": 1}, "CH3N(CH3)CH2CH(CH3)OSiH2SiH3": {"spin": "singlet", "reacting_bonds": ["Si–O 1.65 Å, order 1.12"], "charges_e": ["Si +0.28"], "dipole_D": 3.01, "symmetry_number": 1}}, "reaction_enthalpy_at_298_K_kJ_mol": {"ωB97M-V": 50.7, "PW6B95-D3(BJ)": 52.5, "PBE0-D3(BJ)": 54.5, "r²SCAN-D4": 61.2, "range": "10.5 kJ/mol, 19% of their mean size", "signs": "agree"}, "of_which_zero_point_kJ_mol": 1.9, "reaction_entropy_at_298_K_J_mol_K": 33.8, "ωB97M-V_reaction_free_energy_at_1_bar_kJ_mol": {"100 °C": 37.9, "200 °C": 34.3, "300 °C": 30.7, "400 °C": 27.0}, "paths": [{"whole_spin": "doublet", "tries": 224, "path": "The lowest found. A lower one may exist.", "stages": [{"saddle_between": "the reactants' complex and the products' complex, by descents on the potential, whose saddle is like this one", "imaginary_mode_cm-1": "74i", "enthalpy_over_the_free_reactants_at_298_K_kJ_mol": {"ωB97M-V": 15.5, "PW6B95-D3(BJ)": 10.6, "PBE0-D3(BJ)": 9.0, "r²SCAN-D4": 12.4, "range": "6.5 kJ/mol, 55% of their mean size", "signs": "agree"}, "of_which_zero_point_kJ_mol": 5.5, "entropy_at_298_K_J_mol_K": -176.9, "parting": ["Cu–O 1.99 Å, order 0.38; summed over that group's 2 donor atoms, 0.72", "Si–H 1.62 Å, order 0.63"], "forming": ["Cu–H 1.83 Å, order 0.32", "Si–O 1.84 Å, order 0.60"], "other_bonds_between_the_two": ["Cu–Si 2.83 Å, order 0.16"], "charge_on_the_first_reactants_atoms_e": 0.33, "spin_on_them": 0.97, "structure_Å": "Cu 0.00 0.00 0.00; C -0.89 1.54 -3.69; H -0.32 2.12 -4.43; H -1.46 2.24 -3.06; H -1.60 0.89 -4.23; C 0.04 0.68 -2.83; H 0.54 -0.04 -3.50; O -0.71 -0.04 -1.86; C 1.08 1.53 -2.10; H 0.58 2.42 -1.67; H 1.85 1.89 -2.81; N 1.69 0.79 -0.98; C 2.52 -0.33 -1.44; H 2.88 -0.88 -0.56; H 1.94 -1.02 -2.06; H 3.39 0.03 -2.03; C 2.46 1.67 -0.10; H 1.81 2.49 0.25; H 2.78 1.10 0.78; H 3.33 2.10 -0.63; C 0.46 0.19 4.04; H 0.97 1.17 4.04; H 1.22 -0.59 4.24; H -0.28 0.17 4.85; C -0.18 -0.07 2.68; H -0.70 -1.05 2.72; O 0.79 -0.06 1.67; C -1.22 1.01 2.35; H -0.71 1.99 2.37; H -2.06 1.04 3.07; N -1.72 0.80 0.97; C -2.81 -0.19 0.94; H -2.47 -1.12 1.39; H -3.70 0.19 1.48; H -3.08 -0.39 -0.11; C -2.16 2.05 0.34; H -3.02 2.50 0.87; H -1.33 2.77 0.34; H -2.45 1.84 -0.70; Si 0.16 -3.97 -1.67; H -0.03 -4.93 -2.80; H -0.25 -4.66 -0.40; H 1.64 -3.76 -1.56; Si -0.90 -1.87 -1.93; H -0.58 -1.70 -0.35; H -2.36 -2.12 -1.85; H -0.59 -1.75 -3.42"}], "lowest_complexes_found": [{"what": "the products' complex", "enthalpy_over_the_free_reactants_at_298_K_kJ_mol": {"ωB97M-V": -42.4, "PW6B95-D3(BJ)": -38.3, "PBE0-D3(BJ)": -33.7, "r²SCAN-D4": -25.8, "range": "16.6 kJ/mol, 47% of their mean size", "signs": "agree"}, "entropy_at_298_K_J_mol_K": -176.0, "parting": ["Cu–O 2.02 Å, order 0.32", "Si–H 4.30 Å, order 0.00"], "forming": ["Cu–H 1.53 Å, order 0.96", "Si–O 1.74 Å, order 0.79"], "other_bonds_between_the_two": ["O–Si 1.98 Å, order 0.48"], "charge_on_the_first_reactants_atoms_e": 0.39, "spin_on_them": 0.86}]}], "rates": {"°C": [100, 200, 300, 400], "log10_rate_constant_cm3_per_molecule_and_s": {"ωB97M-V": [-17.9, -17.3, -16.9, -16.6], "PW6B95-D3(BJ)": [-17.2, -16.8, -16.5, -16.2], "PBE0-D3(BJ)": [-17.0, -16.6, -16.3, -16.1], "r²SCAN-D4": [-17.5, -17.0, -16.6, -16.4], "range": [0.9, 0.7, 0.6, 0.5]}, "ωB97M-V_log10_chance_per_collision": [-8.4, -7.9, -7.5, -7.2], "ωB97M-V_limited_at_300_°C_by": "a saddle", "ωB97M-V_tunnelling_factor_at_the_highest_saddle": [1.0, 1.0, 1.0, 1.0]}, "run_times": ["search over shapes, conformers and spins, with the learned potential OrbMol-v2, 2 runs (26 to 39 atoms): 143 to 197 s each on 16 vCPUs (AMD EPYC).", "ωB97X-D3(BJ) relaxations and vibrations, and single points in four functionals, in PySCF (39 atoms): 6,426 s on 32 vCPUs (AMD EPYC).", "search over shapes, conformers and spins, with the learned potential OrbMol-v2, 2 runs (8 to 21 atoms): 16 to 55 s each on 4 vCPUs (AMD EPYC, Intel Xeon).", "ωB97X-D3(BJ) relaxations and vibrations, and single points in four functionals, in PySCF (8 atoms): 60 s on 4 vCPUs (AMD EPYC).", "ωB97X-D3(BJ) relaxations and vibrations, and single points in four functionals, in PySCF, 2 runs (21 to 26 atoms): 2,050 to 2,581 s each on 8 vCPUs (AMD EPYC).", "search for a reaction's path, with the learned potential OrbMol-v2 (47 atoms): 2,720 s on 16 vCPUs (Intel Xeon).", "ωB97X-D3(BJ) saddle search and vibrations, and single points in four functionals, in PySCF (47 atoms): 25,916 s on 32 vCPUs (Intel Xeon).", "ωB97X-D3(BJ) relaxation of a complex, its vibrations, and single points in four functionals, in PySCF (47 atoms): 18,248 s on 32 vCPUs (AMD EPYC).", "search for a reaction's path, with the learned potential OrbMol-v2 (47 atoms): 4,564 s on 32 vCPUs (AMD EPYC)."]}